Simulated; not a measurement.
{"series": "Adsorption of NF3 on monoclinic ZrO₂(-111)", "what_changes": "how the surface is ended", "about": "These values are gathered from the members' own records, and the series may have further members that aren't given here. A pair of members is compared in the methods that have both. The methods disagree on it if two put it in opposite orders, each by more than any stated margin, and it's otherwise too close to tell if one is within that margin. Signs are counted likewise. A percentage is null where the mean size is within the margin. Agreement between methods doesn't show that they're right.", "quantities": [{"quantity": "adsorption energy, in eV", "methods_and_checks": ["Plane-wave PAW DFT, with one adsorbate in a periodic slab's cell. A learned potential proposed the poses, r²SCAN+rVV10 relaxed the best, and the other functionals took its lowest structure, which they relaxed again on metals and left as it was elsewhere, so another form may be lower in them. Each value is for the lowest structure found in which the adsorbate stays whole, counted from the clean slab and the free adsorbate, and is negative for binding. A member that reacted in every start, or in effect in its lowest structure, is missing. Reactions weren't searched for and no barrier was calculated, so a member with no remark on a lower product may be only metastable too. Members can also differ in their cell, as each one's coverage shows, and unlike surfaces in their slab's thickness and in how fully they're ended."], "members": [{"member": "bare monoclinic ZrO₂(-111)", "note": "0.8 per nm²; N bonded to the surface's Zr at 2.66 Å; the search also met a lower product of a reaction, at -6.00 eV in r²SCAN+rVV10; its class is unchecked against measurements", "r²SCAN+rVV10": -0.48, "rev-vdW-DF2": -0.33, "RPBE-D3": -0.19, "HSE06-D3": -0.38, "ωB97M-V": -0.47}, {"member": "fluorinated monoclinic ZrO₂(-111), with 18.0 F per nm²", "note": "0.8 per nm²; N partly bonded to the surface's Zr at 3.11 Å; counted from a metastable form of the clean slab; its class is unchecked against measurements", "r²SCAN+rVV10": -0.34, "rev-vdW-DF2": -0.19, "RPBE-D3": -0.04, "HSE06-D3": -0.23, "ωB97M-V": -0.33}, {"member": "hydroxylated monoclinic ZrO₂(-111), with 4.5 bridging OH per nm²", "note": "0.8 per nm²; N bonded to the surface's Zr at 2.69 Å; the search also met a lower product of a reaction, at -5.49 eV in r²SCAN+rVV10; its class is unchecked against measurements", "r²SCAN+rVV10": -0.46, "rev-vdW-DF2": -0.33, "RPBE-D3": -0.19, "HSE06-D3": -0.37, "ωB97M-V": -0.46}], "agreement": {"margin": 0.05, "all methods": {"on_each_member's_sign": {"agree": 2, "disagree": 0, "too_close_to_tell": 1}, "on_each_pair's_order": {"agree": 2, "disagree": 0, "too_close_to_tell": 1}}, "rev-vdW-DF2 against r²SCAN+rVV10": {"on_each_member's_sign": {"agree": 3, "disagree": 0}, "on_each_pair's_order": {"agree": 2, "disagree": 0, "too_close_to_tell": 1}, "mean_difference": 0.143, "mean_absolute_difference_as_percent_of_the_mean_size": 33.6, "mean_absolute_difference_in_changes_between_members_as_percent_of_their_mean_size": 14.3}, "RPBE-D3 against r²SCAN+rVV10": {"on_each_member's_sign": {"agree": 2, "disagree": 0, "too_close_to_tell": 1}, "on_each_pair's_order": {"agree": 2, "disagree": 0, "too_close_to_tell": 1}, "mean_difference": 0.287, "mean_absolute_difference_as_percent_of_the_mean_size": 67.2, "mean_absolute_difference_in_changes_between_members_as_percent_of_their_mean_size": 21.4}, "HSE06-D3 against r²SCAN+rVV10": {"on_each_member's_sign": {"agree": 3, "disagree": 0}, "on_each_pair's_order": {"agree": 2, "disagree": 0, "too_close_to_tell": 1}, "mean_difference": 0.1, "mean_absolute_difference_as_percent_of_the_mean_size": 23.4, "mean_absolute_difference_in_changes_between_members_as_percent_of_their_mean_size": 14.3}, "ωB97M-V against r²SCAN+rVV10": {"on_each_member's_sign": {"agree": 3, "disagree": 0}, "on_each_pair's_order": {"agree": 2, "disagree": 0, "too_close_to_tell": 1}, "mean_difference": 0.00667, "mean_absolute_difference_as_percent_of_the_mean_size": 1.6, "mean_absolute_difference_in_changes_between_members_as_percent_of_their_mean_size": 7.1}}}]}